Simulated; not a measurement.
{"film": "amorphous InGaZnO₄ (cooled at 3 K/ps)", "defect": "two H in an oxygen vacancy", "series": "Pairs of H in oxygen vacancies in amorphous InGaZnO₄ (cooled at 3 K/ps), from site to site", "method": "Plane-wave PAW DFT in our DFT code, at the one k-point (¼, ¼, ¼) and at the film's own fixed lattice. r²SCAN found the structures, with the middle of a smooth cutoff at 330 eV in the searches and then at 540 eV. HSE06, DD-PBE0 and HISS are single points at those structures, at 510 eV. DD-PBE0 has 1/ε∞ = 0.275 of exact exchange, by the film's calculated ε∞, and HISS is a double range-separated hybrid. An even number of electrons was relaxed without spin, and then tested for a lower magnetic state in r²SCAN, but in the hybrids only at saddles with a narrow gap. \"HSE06, relaxed\" is no single point, but has each structure converged again in HSE06. At each charge DFT relaxed starting structures about the site, and for a full shell that stayed there a learned potential proposed more. The lowest form at the site was taken, which needn't be the lowest in the cell. Where hops were searched, it then settled, step by step, into any lower minimum that it reaches with its electrons kept, either over less than 0.2 eV or, if that minimum is no hop away, by a way no higher than its lowest hop. Values are for the settled form unless they say otherwise. At charge 0 only forms with both H on metals were searched, and others may lie lower. At +2, which was searched less widely, the pair is H₂, or one H on metal with a hydroxyl near it. A hop moves an O or H by over 1.5 Å to another site, or changes what an H is bonded to. It keeps any trapped electrons at every minimum and saddle on its way, and in r²SCAN has a barrier back of at least 0.15 eV. Its barrier is r²SCAN's highest saddle over the start, with no zero-point energy or correction for images. Where it has several, those within 0.1 eV of that one were tested too, and some lower ones, as where its prefactor is large. Its rate adds the waiting time over any of them that lengthens the wait by a quarter or more in some method. An untested one may still be the slowest. A rate is along that one way, and counts no time in any minimum but the start. A hop's end may fall further. A single hop may be undone, so these aren't the activation energies of diffusion. Climbing-image nudged elastic bands (NEBs) ran towards the likeliest neighbouring minima. A saddle was sought at each hump, and any that converged was relaxed down both sides, until saddles, or NEBs with no hump, joined the two ends, or a few rounds had run. The lowest hops found are given, with each sort of end in turn. Rates are from harmonic transition-state theory with quantum modes and no thermal expansion, times Skodje and Truhlar's tunnelling factor for a parabolic barrier. A prefactor is one saddle's rate divided by exp(−barrier/kT), so it includes the zero-point energy, which the barrier leaves out. Every method's rate has r²SCAN's prefactor, in which any other mode within 15 cm⁻¹ of zero counts as 15. The modes are the whole cell's, at the lower cutoff. Structures and charges are r²SCAN's. In, Ga and Zn count as bonded to O within 2.65, 2.35 and 2.5 Å, and to H within 2.45, 2.2 and 2.25. A bond to O is broken or made if it passes that by 0.15 Å on both sides. Coordinates are in Å from the O, the vacant site, the H or the middle of two H.", "film's_making": "The film is modelled by 8 cubic, periodic and stoichiometric cells of 168 atoms, with no surface and no hydrogen of their own. A learned potential cooled each from a melt, at 3 K/ps from 1,900 to 700 K, at no pressure. r²SCAN relaxed the cells to zero pressure, though a cube keeps a shear stress of about 1 GPa, and aged them: it put a vacancy (neutral, and +2) or a proton at each O, or a hydride beside each metal atom, relaxed, undid that and relaxed again, and kept any form that was over 0.04 eV lower with no O–O or metal–metal bond. A wider search can still find lower ones. A sputtered or ALD film isn't made so, and its structure may differ.", "known_errors": "At 34 sites r²SCAN's search was repeated with twice the effort and another seed. Of their 50 lowest barriers, 37 stayed within 0.05 eV. The rest moved by a median of 24%, and three several-fold, mostly as the defect began in another form. At the full cutoff and with opposite finite differences, 12 hops' r²SCAN prefactors moved by 0.08 of a decade (root mean square; 20%), but the harmonic approximation itself wasn't tested. Converged again in cells eight times as large, in r²SCAN at the lower cutoff, 61 barriers moved by 0.10 eV (root mean square; 12% of their mean), and most where the defect rearranges the film widely. Nine more had saddles whose filled level lay over r²SCAN's conduction edge or within 0.3 eV of it, and at least four of those ionised. Even with their electrons kept at the defect, the nine fell by 25% on average (17% in HSE06 at those structures), and two by over 75%. At the same structures, 31 r²SCAN barriers differed in VASP by 0.05 eV (root mean square; 6%). Against the RPA at the same structures, 36 barriers of defects with H were on average 12% lower in r²SCAN, and 7 to 8% in HSE06 and DD-PBE0, while HISS's scattered by 12%. For 24 of bare vacancies, the root mean square difference was 5% in HSE06 and DD-PBE0, 10% in r²SCAN and 14% in HISS.", "lab_check": "We found no measured barrier or rate that is known to be this defect's, so these values are unchecked. Models of films' anneals and transistors' drift that were built on like calculations have missed their tests against measurements.", "cell": {"atoms": "In24 Ga24 Zn24 O96", "side_Å": 12.76, "film's_density_g/cm³": 5.88}, "site": "cell 4, site 88 (In2Ga), an O that was chosen at random, apart from its cell's others", "charges": [{"charge": "0", "start": {"vacant_O_site_in_the_perfect_film": {"its_metals_(and_how_many_O_each_has)": "Ga at 1.84 Å (4 O), In at 2.06 Å (6 O), In at 2.12 Å (6 O)", "Bader_charge_e": -1.28, "electron's_potential_energy_over_the_mean_at_O_eV": -0.09}, "hydrogen_is": "two H on metals", "hydrogen": [{"nearest_O_Å": 2.619, "its_metals": "Zn at 1.53 Å (4 O)", "other_H_Å": 2.761, "Bader_charge_e": -0.37}, {"nearest_O_Å": 2.631, "its_metals": "Ga at 1.66 Å (3 O), In at 1.98 Å (5 O)", "other_H_Å": 2.761, "Bader_charge_e": -0.46}]}, "search": "31 relaxations at neighbouring places, 14 NEBs and 23 saddles", "ionising": "It can give electrons to the conduction band, as it becomes one H on metal and a hydroxyl. In r²SCAN the lowest such way found has its top 0.66 eV over the start. That is only an upper bound, and has no rate, since the band lies well over its true edge at this k-point. That way is lower than any hop that was found at this charge, so in r²SCAN it would probably ionise first.", "hops": [{"hop": "H moves among the metals", "saddles_on_the_way": 1, "H_moves_Å": [2.36, 1.52], "film's_change": {"furthest_move": "O by 0.91 Å", "move_over_0.5_Å": "1 O and 1 Zn", "bonds_broken": "1 Zn–O", "bonds_made": "2 Zn–O"}, "saddle": {"its_unstable_mode_moves_most": "H", "hydrogen": [{"nearest_O_Å": 2.301, "its_metals": "Ga at 1.65 Å (3 O), Zn at 2.16 Å (5 O)", "other_H_Å": 2.232, "Bader_charge_e": -0.47}, {"nearest_O_Å": 2.322, "its_metals": "Ga at 1.73 Å (3 O), In at 1.73 Å (5 O)", "other_H_Å": 2.232, "Bader_charge_e": -0.43}], "atoms_within_3.5_Å_of_the_moving_H_xyz": "H 0.00 0.00 0.00; Ga 0.52 1.56 0.00; Zn -1.47 -1.23 0.99; H 0.46 1.35 -1.71; O 0.65 -1.77 1.31; O 0.87 1.55 1.85; In 1.85 -1.78 -0.67; O -0.96 2.58 -0.35; O -1.77 -1.96 -0.91; O 2.88 -0.27 0.36; In 1.90 -0.33 2.25; O -2.68 0.70 -1.51; In 0.52 0.41 -3.16; O -1.81 -0.22 2.70; Ga -2.35 -0.89 -2.35", "imaginary_wavenumber_cm⁻¹": 260}, "end": {"hydrogen_is": "two H on metals", "hydrogen": [{"nearest_O_Å": 2.437, "its_metals": "Ga at 1.64 Å (3 O), In at 2.09 Å (5 O)", "other_H_Å": 2.268, "Bader_charge_e": -0.48}, {"nearest_O_Å": 2.201, "its_metals": "In at 1.74 Å (5 O), Ga at 1.87 Å (3 O)", "other_H_Å": 2.268, "Bader_charge_e": -0.44}]}, "end_over_the_start_eV": {"r²SCAN": 0.59, "HSE06": 0.55, "DD-PBE0": 0.56, "HISS": 0.63, "HSE06, relaxed": 0.56}, "barrier_eV": {"r²SCAN": 0.76, "HSE06": 0.77, "DD-PBE0": 0.8, "HISS": 0.9, "HSE06, relaxed": 0.78}, "barrier's_range_across_methods": {"eV": 0.13, "percent_of_their_mean": 17}, "zero-point_change_eV": -0.04, "rates": {"100 °C": {"prefactor_THz": 50.0, "log10_of_the_rate_per_second": {"r²SCAN": 3.4, "HSE06": 3.2, "DD-PBE0": 3.0, "HISS": 1.6, "HSE06, relaxed": 3.2}, "range_in_decades": 1.8, "H's_rate_over_D's": 1.2}, "250 °C": {"prefactor_THz": 47.0, "log10_of_the_rate_per_second": {"r²SCAN": 6.3, "HSE06": 6.2, "DD-PBE0": 6.0, "HISS": 5.0, "HSE06, relaxed": 6.2}, "range_in_decades": 1.3, "H's_rate_over_D's": 1.2}, "400 °C": {"prefactor_THz": 47.0, "log10_of_the_rate_per_second": {"r²SCAN": 8.0, "HSE06": 7.9, "DD-PBE0": 7.7, "HISS": 7.0, "HSE06, relaxed": 7.8}, "range_in_decades": 1.0, "H's_rate_over_D's": 1.2}}}, {"hop": "from two H on metals to H₂", "saddles_on_the_way": 1, "H_moves_Å": [0.34, 2.3], "film's_change": {"furthest_move": "O by 0.78 Å", "move_over_0.5_Å": "1 O and 2 Zn", "bonds_broken": "1 Zn–O", "bonds_made": "2 Zn–O"}, "saddle": {"its_unstable_mode_moves_most": "H", "hydrogen": [{"nearest_O_Å": 2.64, "its_metals": "Zn at 1.62 Å (3 O)", "other_H_Å": 1.167, "Bader_charge_e": -0.28}, {"nearest_O_Å": 2.53, "its_metals": "Ga at 1.79 Å (3 O), In at 2.41 Å (5 O)", "other_H_Å": 1.167, "Bader_charge_e": -0.22}], "atoms_within_3.5_Å_of_the_moving_H_xyz": "H 0.00 0.00 0.00; H -0.77 -0.21 0.85; Ga 0.82 1.53 0.44; In 0.61 0.21 -2.32; O -0.76 2.41 0.11; Zn -1.65 -1.48 1.36; O 1.00 1.35 2.27; O 0.96 -1.95 1.81; O -2.60 0.53 -1.02; In 2.06 -1.98 -0.12; O -1.76 -2.26 -0.57; Ga -2.32 -1.05 -1.91; O 3.06 -0.39 0.86; O 2.27 -1.17 -2.13; O -0.96 -1.16 -3.12; In 2.07 -0.47 2.76", "imaginary_wavenumber_cm⁻¹": 1072}, "end": {"hydrogen_is": "H₂", "hydrogen": [{"nearest_O_Å": 2.332, "its_metals": "Zn at 1.90 Å (4 O)", "other_H_Å": 0.757, "Bader_charge_e": -0.03}, {"nearest_O_Å": 2.156, "its_metals": "Zn at 2.02 Å (4 O)", "other_H_Å": 0.757, "Bader_charge_e": 0.03}], "trapped_electrons": {"of_the_highest_filled_level": "Ga with 3 O has 19% (and gains 0.62 e), In with 5 O has 17% (and gains 0.55 e)", "closest_of_those_metals": "Ga–In at 2.78 Å, against 3.36 in the perfect film"}}, "end_over_the_start_eV": {"r²SCAN": -0.08, "HSE06": -0.08, "DD-PBE0": -0.05, "HISS": 0.11, "HSE06, relaxed": -0.08}, "barrier_eV": {"r²SCAN": 0.94, "HSE06": 1.01, "DD-PBE0": 1.06, "HISS": 1.25, "HSE06, relaxed": 1.01}, "barrier's_range_across_methods": {"eV": 0.3, "percent_of_their_mean": 29}, "zero-point_change_eV": -0.09, "rates": {"100 °C": {"prefactor_THz": 230.0, "log10_of_the_rate_per_second": {"r²SCAN": 1.6, "HSE06": 0.7, "DD-PBE0": 0.0, "HISS": -2.5, "HSE06, relaxed": 0.7}, "range_in_decades": 4.1, "H's_rate_over_D's": 3.3}, "250 °C": {"prefactor_THz": 86.0, "log10_of_the_rate_per_second": {"r²SCAN": 4.8, "HSE06": 4.2, "DD-PBE0": 3.7, "HISS": 1.9, "HSE06, relaxed": 4.2}, "range_in_decades": 2.9, "H's_rate_over_D's": 2.2}, "400 °C": {"prefactor_THz": 57.0, "log10_of_the_rate_per_second": {"r²SCAN": 6.7, "HSE06": 6.2, "DD-PBE0": 5.8, "HISS": 4.4, "HSE06, relaxed": 6.2}, "range_in_decades": 2.3, "H's_rate_over_D's": 1.8}}}, {"hop": "from two H on metals to one H on metal and a hydroxyl", "saddles_on_the_way": 1, "H_moves_Å": [0.48, 2.74], "film's_change": {"furthest_move": "Zn by 0.38 Å"}, "saddle": {"its_unstable_mode_moves_most": "H", "hydrogen": [{"nearest_O_Å": 2.543, "its_metals": "Zn at 1.53 Å (3 O)", "other_H_Å": 2.103, "Bader_charge_e": -0.36}, {"nearest_O_Å": 1.458, "its_metals": "Ga at 1.96 Å (3 O), In at 2.33 Å (5 O)", "other_H_Å": 2.103, "Bader_charge_e": 0.06}], "atoms_within_3.5_Å_of_the_moving_H_xyz": "H 0.00 0.00 0.00; O 0.31 -1.11 0.89; Ga 0.25 1.93 -0.24; H -1.85 0.61 0.79; In 1.65 -1.35 -0.94; Zn -2.28 -0.84 0.58; O 0.51 1.99 1.61; In 1.61 0.17 2.05; O 2.62 0.16 0.18; O -2.31 -1.59 -1.29; In 0.09 0.81 -3.11; O -1.27 2.89 -0.62; Ga -0.47 -2.64 1.80; O 0.57 -3.06 -1.43; O 1.77 -0.53 -2.91", "imaginary_wavenumber_cm⁻¹": 1435}, "end": {"hydrogen_is": "one H on metal and a hydroxyl", "hydrogen": [{"nearest_O_Å": 2.402, "its_metals": "Zn at 1.55 Å (3 O)", "other_H_Å": 1.388, "Bader_charge_e": -0.39}, {"nearest_O_Å": 1.017, "next_O_Å": 2.79, "between_those_O_Å": 3.24, "nearest_O's_metals": "Ga at 1.92 Å (4 O), In at 2.17 Å (6 O), In at 2.48 Å (5 O)", "other_H_Å": 1.388, "Bader_charge_e": 0.55}], "trapped_electrons": {"of_the_highest_filled_level": "Ga with 3 O has 19% (and gains 0.62 e), In with 5 O has 17% (and gains 0.55 e)", "closest_of_those_metals": "Ga–In at 2.78 Å, against 3.36 in the perfect film"}}, "end_over_the_start_eV": {"r²SCAN": 0.04, "HSE06": -0.04, "DD-PBE0": -0.02, "HISS": 0.08, "HSE06, relaxed": -0.04}, "barrier_eV": {"r²SCAN": 1.96, "HSE06": 2.07, "DD-PBE0": 2.13, "HISS": 2.42, "HSE06, relaxed": 2.07}, "barrier's_range_across_methods": {"eV": 0.46, "percent_of_their_mean": 22}, "zero-point_change_eV": -0.11, "rates": {"100 °C": {"prefactor_THz": 1300.0, "log10_of_the_rate_per_second": {"r²SCAN": -11.3, "HSE06": -12.9, "DD-PBE0": -13.7, "HISS": -17.5, "HSE06, relaxed": -12.9}, "range_in_decades": 6.2, "H's_rate_over_D's": 7.0}, "250 °C": {"prefactor_THz": 210.0, "log10_of_the_rate_per_second": {"r²SCAN": -4.5, "HSE06": -5.7, "DD-PBE0": -6.2, "HISS": -9.0, "HSE06, relaxed": -5.6}, "range_in_decades": 4.4, "H's_rate_over_D's": 2.6}, "400 °C": {"prefactor_THz": 110.0, "log10_of_the_rate_per_second": {"r²SCAN": -0.6, "HSE06": -1.5, "DD-PBE0": -1.9, "HISS": -4.0, "HSE06, relaxed": -1.5}, "range_in_decades": 3.4, "H's_rate_over_D's": 2.0}}}]}], "note_on_the_runs": "A run of rough relaxations has up to four, with the time of all and the steps of the longest.", "run_times": ["rough r²SCAN relaxations of a search, in our DFT code, 8 runs (169 atoms): 361 to 657 s each on 8 vCPUs (AMD EPYC).", "rough r²SCAN bands, with their saddles and descents, in our DFT code, 14 runs (169 atoms): 575 to 2,533 s each on 8 vCPUs (AMD EPYC).", "r²SCAN saddle search and single point, in our DFT code, 4 runs (169 atoms): 261 to 378 s each on 8 vCPUs (AMD EPYC).", "single points in HSE06, DD-PBE0, HISS, with the search for lower states, in our DFT code, 6 runs (169 atoms): 38 to 59 s each on one H200.", "HSE06 saddle search and single point, in our DFT code, 3 runs (169 atoms): 26 to 31 s each on one H200.", "r²SCAN relaxation and single point, in our DFT code, 3 runs (169 atoms): 165 to 210 s each on 8 vCPUs (AMD EPYC).", "HSE06 relaxation and single point, in our DFT code, 3 runs (169 atoms): 21 to 31 s each on one H200.", "the whole cell's rough r²SCAN force constants, by finite differences, in our DFT code, 4 runs (169 atoms): 174 to 288 s each on one H200."]}